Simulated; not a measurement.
{"material": "I-42m NiSi₃P₄(101) on P6₃mc GaN(11-20)", "family": "junctions of semiconductors and insulators", "design": {"substrate": "GaN", "film": "NiSi3P4", "fit": 1}, "method": "One abrupt interface between two stoichiometric slabs in vacuum, at 0 K, with the film strained to the substrate. Indices are on the axes of each space group's standard setting. Each crystal was relaxed beforehand in r²SCAN+rVV10 in VASP. The learned potential PET-MAD ranked its faces and endings, and with D3 chose the arrangement, and but for magnetic metals and some other magnets set the film's thinning and inner displacements and each slab's far face, which DFT holds as they are. r²SCAN+rVV10 in our DFT code (PAW, 480 eV, dipole correction) relaxed up to 6 Å on each side of the interface, and the same atoms of each slab alone, for up to three pairs of endings. The values are those of the pair with the highest work of separation less the cost of its two cuts, which is the potential's less what the bare slabs gain in DFT. Band edges are those of the unstrained bulk crystals in HSE06, plus any spin–orbit shift from r²SCAN in VASP, lined up by the atoms' potentials in each slab's middle, and followed to the interface along any field there.", "check_against_measurements": {"summary": "The valence offsets were compared with published measurements on 103 pairs, whatever face was measured, and the conduction offsets on 40, many of them derived from measured gaps. They were 0.91 and 0.93 eV off (root mean square). Half of the valence offsets were within 0.38 eV, but 19 missed by over 1 eV, and the worst by 3.9 eV. Sorted afterwards, those with a face that is said to be made neutral by a partly filled plane, or with a warning of a field, did no better than predicting no change, and those with a gap of over 6 eV were about 1.2 eV off. The work and the dipole are unchecked. About a fifth of the library was added after this comparison: most of its magnets, ordered alloys and semimetals, every crystal of over 24 atoms, and those with Pr, Nd or a noble gas.", "properties": {"valence offset": {"bar": "missed, with a mean error in a change of 0.92 eV, against a bar of 0.35 and 1.76 for predicting no change", "least_change_taken_as_resolved": "0.95 eV"}, "conduction offset": {"bar": "missed, with a mean error in a change of 0.70 eV, against a bar of 0.35 and 1.42 for predicting no change", "least_change_taken_as_resolved": "0.95 eV"}}}, "known_limit": "Our DFT code often warns that a k-mesh, which is shifted off Γ, lacks the crystal's symmetry. For 107 bulk crystals with that warning, the HSE06 gaps were within 0.1 eV of VASP's. Its effect on the slabs is untested.", "warnings": ["Nothing tests how far the two crystals would react in time, or whether this interface could be grown. Other faces, endings or oxygen contents can give very different values."], "caution": "Some of these results are doubtful; see the notes after them.", "substrate": {"formula": "GaN", "space_group": "P6_3mc", "lattice_lengths_A": [3.182, 3.182, 5.183], "face": "(11-20)", "cells_in_the_ending": 1, "outer_planes_before_relaxing": "Ga₂N₂, Ga₂N₂ at 1.6 Å", "on_the_relaxed_bare_face": "each element's outermost atom lies at a depth of 0.0 Å for N and 0.2 Å for Ga", "hse06_gap_eV": 3.2, "r2scan_rvv10_gap_without_spin_orbit_coupling_eV": 2.32, "spin_orbit_coupling_included": true, "bare_ionisation_energy_eV": 6.62, "bare_electron_affinity_eV": 3.43}, "film": {"formula": "NiSi3P4", "space_group": "I-42m", "lattice_lengths_A": [5.155, 5.155, 10.338], "face": "(101)", "cells_in_the_ending": 2, "outer_planes_before_relaxing": "Ni, P₂ at 0.6 Å, Si₂ at 1.2 Å, P₂ at 1.7 Å", "on_the_relaxed_bare_face": "each element's outermost atom lies at a depth of 0.0 Å for P, 0.3 Å for Ni and 0.7 Å for Si", "note": "The lattice lengths are the unstrained crystal's, and the bare levels the strained film's.", "hse06_gap_eV": 0.91, "r2scan_rvv10_gap_without_spin_orbit_coupling_eV": 0.42, "spin_orbit_coupling_included": false, "bare_ionisation_energy_eV": 5.52, "bare_electron_affinity_eV": 4.61}, "fit": "2 cells of NiSi₃P₄(101) on 2 of GaN(11-20), with [010] along [0001], in 57.1 Å² and 176 atoms; the film is strained by +0.5% and −4.6% in the plane and +1.5% along its normal", "values": {"valence_offset_eV": 1.83, "conduction_offset_eV": -0.45, "work_of_separation_J_per_m2": 1.41, "shortest_distance_across_A": 1.76, "interface_dipole_eV": 0.73, "alignment": "straddling (type I), with the lower conduction edge in NiSi₃P₄ and the higher valence edge in NiSi₃P₄"}, "standard_errors": {"work_of_separation_J_per_m2": 0.01, "valence_offset_eV": 0.35, "conduction_offset_eV": 0.35, "interface_dipole_eV": 0.24, "shortest_distance_across_A": 0.03}, "definitions": {"valence_offset_eV": "The film's valence edge less the substrate's.", "conduction_offset_eV": "The film's conduction edge less the substrate's.", "work_of_separation_J_per_m2": "The energy to part the interface into two relaxed slabs, with the film still strained.", "shortest_distance_across_A": "The shortest distance between an atom of the substrate and one of the film.", "interface_dipole_eV": "How far joining raises the film's levels against the substrate's, from where a common vacuum level puts them.", "standard_errors": "Rough allowances for tied endings, a field in a slab, charge in r²SCAN's bands or a semimetal's gap on the k-mesh. They aren't statistical, and leave out the method's own error."}, "search": ["the learned potential PET-MAD, with D3's dispersion, relaxed 32 placings of 2 pairs of endings, and has a work of separation of 1.47 J/m² for this one", "GaN ends, before relaxing and in one cell of its face, in Ga₂N₂, Ga₂N₂ at 1.6 Å", "NiSi₃P₄(101) is made neutral by a partly filled outer plane, and ends, before relaxing and in 2 cells of its face, in Ni, P₂ at 0.6 Å, Si₂ at 1.2 Å, P₂ at 1.7 Å"], "other_endings": ["in the same DFT with NiSi₃P₄ ending in Si, P₂ at 0.6 Å, Si₂ at 1.2 Å, P₂ at 1.7 Å, which ranks 0.02 J/m² behind: valence offset +2.54 eV, conduction offset +0.25 eV, dipole +1.21 eV and work of separation 1.44 J/m², with a bare ionisation energy of 5.30 eV for NiSi₃P₄ and P–N nearest across (its joined cell's furthest atom, of Si, moved 0.81 Å; less sure, for charge in r²SCAN's own bands, states deep in a bare slab's gap and a rearranged bare slab)", "another pair of endings ties with the first, in this ranking or in the potential's alone, so its values could have come first"], "bonding": "shortest distance across 1.76 Å (P–N, the film's atom first); contacts within 1.17 times their covalent radii and 0.7 Å of both atoms' shortest: P–N 1.8 per nm² at 1.76 Å, Si–N 1.8 per nm² at 1.80 Å, Ni–N 1.8 per nm² at 2.10 Å, P–Ga 3.5 per nm² at 2.34–2.47 Å, Si–Ga 1.8 per nm² at 2.44 Å, Ni–Ga 1.8 per nm² at 2.80 Å", "structure": {"cell_A": [[5.183, 0.0, 0.0], [0.0, 11.024, 0.0], [0.0, 0.0, 56.0]], "symbols": "Ga Ga N N Ga Ga N N Ga Ga N N Ga Ga N N Ga Ga N N Ga Ga N N Ga Ga N N Ga Ga N N Ga Ga N N Ga Ga N N Ga Ga N N Ga Ga N N Ga Ga N N Ga Ga N N Ga Ga N N Ga Ga N N Ga Ga N N Ga Ga N N Ga Ga N N Ga Ga N N Ga Ga N N Ga Ga N N Ga Ga N N Ga Ga N N Ni P P Si Si P P Si Si P P Si Si P P Ni Ni P P Si Si P P Si Si P P Si Si P P Ni Ni P P Si Si P P Si Si P P Si Si P P Ni Ni P P Si Si P P Si Si P P Si Si P P Ni Ni P P Si Si P P Si Si P P Si Si P P Ni", "substrate_atoms": 96, "positions_from_the_learned_potential_A": [[5.06, 0.73, 7.53], [2.46, 4.78, 7.53], [3.25, 0.93, 7.31], [0.66, 4.57, 7.31], [5.18, 3.65, 8.85], [2.59, 1.86, 8.85], [3.23, 3.68, 8.89], [0.64, 1.84, 8.89], [5.18, 0.91, 10.51], [2.59, 4.6, 10.51], [3.22, 0.93, 10.48], [0.63, 4.58, 10.48], [5.18, 3.67, 12.08], [2.59, 1.84, 12.08], [3.23, 3.67, 12.08], [0.64, 1.84, 12.08], [5.18, 0.92, 13.67], [2.59, 4.59, 13.67], [3.23, 0.92, 13.67], [0.64, 4.59, 13.67], [5.18, 3.67, 15.26], [2.59, 1.84, 15.26], [3.23, 3.67, 15.26], [0.64, 1.84, 15.26], [5.18, 0.92, 16.85], [2.59, 4.59, 16.85], [3.23, 0.92, 16.85], [0.64, 4.59, 16.85], [5.18, 3.67, 18.44], [2.59, 1.84, 18.44], [3.23, 3.67, 18.44], [0.64, 1.84, 18.44], [5.18, 0.91, 20.04], [2.59, 4.6, 20.0], [3.23, 0.91, 20.03], [0.64, 4.6, 20.01], [5.16, 3.62, 21.54], [2.59, 1.81, 21.62], [3.23, 3.63, 21.55], [0.63, 1.79, 21.71], [5.16, 0.91, 23.34], [2.58, 4.55, 23.1], [3.21, 0.94, 23.26], [0.65, 4.59, 23.05], [5.11, 3.86, 24.65], [2.62, 1.9, 24.85], [3.2, 3.73, 24.72], [0.67, 2.08, 25.08], [5.06, 6.24, 7.53], [2.46, 10.3, 7.53], [3.25, 6.45, 7.31], [0.66, 10.09, 7.31], [5.18, 9.17, 8.85], [2.59, 7.37, 8.85], [3.23, 9.19, 8.89], [0.64, 7.35, 8.89], [5.18, 6.42, 10.51], [2.59, 10.11, 10.51], [3.22, 6.44, 10.48], [0.63, 10.09, 10.48], [5.18, 9.19, 12.08], [2.59, 7.35, 12.08], [3.23, 9.19, 12.08], [0.64, 7.35, 12.08], [5.18, 6.43, 13.67], [2.59, 10.11, 13.67], [3.23, 6.43, 13.67], [0.64, 10.11, 13.67], [5.18, 9.19, 15.26], [2.59, 7.35, 15.26], [3.23, 9.19, 15.26], [0.64, 7.35, 15.26], [5.18, 6.43, 16.85], [2.59, 10.11, 16.85], [3.23, 6.43, 16.85], [0.64, 10.11, 16.85], [5.18, 9.19, 18.44], [2.59, 7.35, 18.44], [3.23, 9.19, 18.44], [0.64, 7.35, 18.44], [5.18, 6.44, 20.01], [2.59, 10.11, 20.03], [3.23, 6.43, 20.02], [0.64, 10.1, 20.06], [5.18, 9.23, 21.67], [2.6, 7.39, 21.57], [3.23, 9.22, 21.63], [0.65, 7.4, 21.6], [5.18, 6.4, 23.08], [2.62, 10.09, 23.28], [3.25, 6.36, 23.09], [0.65, 10.09, 23.39], [5.13, 9.06, 24.91], [2.69, 7.27, 24.66], [3.27, 9.04, 24.71], [0.66, 7.14, 24.81], [4.37, 10.81, 47.81], [1.57, 2.95, 48.69], [4.19, 8.59, 48.46], [2.59, 1.17, 47.95], [4.96, 7.09, 46.94], [1.26, 10.55, 47.26], [4.03, 5.09, 47.47], [2.82, 9.03, 46.84], [0.26, 3.34, 46.99], [4.01, 1.73, 46.21], [1.73, 7.24, 46.02], [0.07, 0.04, 45.46], [2.8, 5.34, 45.62], [4.02, 9.3, 44.94], [1.4, 3.7, 45.05], [0.12, 7.61, 44.59], [2.77, 2.15, 44.47], [1.49, 0.58, 43.8], [4.04, 6.02, 43.83], [2.7, 9.79, 43.27], [0.11, 4.28, 43.27], [1.33, 8.1, 42.75], [3.92, 2.59, 42.75], [2.69, 6.48, 42.09], [0.1, 0.97, 42.09], [3.92, 10.37, 41.44], [1.33, 4.86, 41.44], [0.11, 8.68, 40.92], [2.7, 3.17, 40.92], [4.0, 6.96, 40.33], [1.41, 1.44, 40.33], [0.14, 5.38, 39.75], [2.73, 10.89, 39.75], [1.41, 9.32, 39.17], [4.0, 3.81, 39.17], [2.7, 7.6, 38.58], [0.11, 2.08, 38.58], [1.33, 5.91, 38.07], [3.92, 0.39, 38.07], [2.69, 4.28, 37.41], [0.1, 9.8, 37.41], [3.92, 8.17, 36.76], [1.33, 2.66, 36.76], [0.11, 6.48, 36.24], [2.7, 0.97, 36.24], [4.0, 4.76, 35.65], [1.41, 10.27, 35.65], [0.14, 3.19, 35.07], [2.73, 8.7, 35.07], [1.41, 7.13, 34.49], [4.0, 1.61, 34.49], [2.7, 5.4, 33.9], [0.11, 10.91, 33.9], [1.33, 3.71, 33.39], [3.92, 9.22, 33.39], [2.69, 2.09, 32.73], [0.1, 7.6, 32.73], [3.92, 5.98, 32.08], [1.33, 0.47, 32.08], [0.11, 4.29, 31.56], [2.7, 9.8, 31.56], [4.02, 2.52, 30.99], [1.4, 8.09, 30.98], [0.12, 0.93, 30.37], [2.62, 6.44, 30.51], [1.43, 4.84, 29.8], [3.94, 10.4, 29.77], [2.65, 3.04, 29.25], [0.11, 8.69, 29.22], [1.27, 1.37, 28.6], [4.0, 6.92, 28.97], [2.6, 10.69, 27.97], [0.11, 5.38, 28.05], [3.92, 3.71, 27.54], [1.34, 8.91, 27.32], [0.03, 1.89, 26.73], [2.84, 7.08, 27.13], [3.84, 0.25, 26.25], [0.68, 5.75, 25.89], [2.7, 5.07, 26.19]], "relaxed_positions_A": [[5.06, 0.73, 7.53], [2.46, 4.78, 7.53], [3.25, 0.93, 7.31], [0.66, 4.57, 7.31], [5.18, 3.65, 8.85], [2.59, 1.86, 8.85], [3.23, 3.68, 8.89], [0.64, 1.84, 8.89], [5.18, 0.91, 10.51], [2.59, 4.6, 10.51], [3.22, 0.93, 10.48], [0.63, 4.58, 10.48], [5.18, 3.67, 12.08], [2.59, 1.84, 12.08], [3.23, 3.67, 12.08], [0.64, 1.84, 12.08], [5.18, 0.92, 13.67], [2.59, 4.59, 13.67], [3.23, 0.92, 13.67], [0.64, 4.59, 13.67], [5.18, 3.67, 15.26], [2.59, 1.84, 15.26], [3.23, 3.67, 15.26], [0.64, 1.84, 15.26], [5.18, 0.92, 16.85], [2.59, 4.59, 16.85], [3.23, 0.92, 16.85], [0.64, 4.59, 16.85], [5.18, 3.67, 18.44], [2.59, 1.84, 18.44], [3.23, 3.67, 18.44], [0.64, 1.84, 18.44], [5.18, 0.91, 20.05], [2.58, 4.6, 20.01], [3.23, 0.91, 20.03], [0.64, 4.6, 20.01], [5.16, 3.61, 21.54], [2.58, 1.81, 21.63], [3.22, 3.63, 21.54], [0.62, 1.78, 21.71], [5.17, 0.91, 23.37], [2.56, 4.55, 23.12], [3.22, 0.94, 23.24], [0.63, 4.58, 23.03], [5.09, 3.88, 24.66], [2.62, 1.9, 24.86], [3.18, 3.71, 24.71], [0.66, 2.08, 25.07], [5.06, 6.24, 7.53], [2.46, 10.3, 7.53], [3.25, 6.45, 7.31], [0.66, 10.09, 7.31], [5.18, 9.17, 8.85], [2.59, 7.37, 8.85], [3.23, 9.19, 8.89], [0.64, 7.35, 8.89], [5.18, 6.42, 10.51], [2.59, 10.11, 10.51], [3.22, 6.44, 10.48], [0.63, 10.09, 10.48], [5.18, 9.19, 12.08], [2.59, 7.35, 12.08], [3.23, 9.19, 12.08], [0.64, 7.35, 12.08], [5.18, 6.43, 13.67], [2.59, 10.11, 13.67], [3.23, 6.43, 13.67], [0.64, 10.11, 13.67], [5.18, 9.19, 15.26], [2.59, 7.35, 15.26], [3.23, 9.19, 15.26], [0.64, 7.35, 15.26], [5.18, 6.43, 16.85], [2.59, 10.11, 16.85], [3.23, 6.43, 16.85], [0.64, 10.11, 16.85], [5.18, 9.19, 18.44], [2.59, 7.35, 18.44], [3.23, 9.19, 18.44], [0.64, 7.35, 18.44], [5.18, 6.44, 20.02], [2.59, 10.11, 20.03], [3.23, 6.43, 20.02], [0.64, 10.1, 20.06], [5.19, 9.23, 21.69], [2.6, 7.38, 21.6], [3.24, 9.22, 21.62], [0.65, 7.4, 21.59], [5.17, 6.39, 23.08], [2.63, 10.09, 23.29], [3.25, 6.35, 23.11], [0.67, 10.1, 23.37], [5.16, 9.07, 24.93], [2.71, 7.27, 24.72], [3.31, 9.02, 24.67], [0.68, 7.14, 24.78], [4.38, 10.79, 47.84], [1.58, 2.93, 48.73], [4.21, 8.57, 48.49], [2.6, 1.15, 47.98], [4.97, 7.07, 46.97], [1.28, 10.53, 47.29], [4.05, 5.07, 47.5], [2.83, 9.01, 46.87], [0.27, 3.31, 47.02], [4.03, 1.71, 46.25], [1.74, 7.22, 46.05], [0.09, 0.02, 45.5], [2.82, 5.32, 45.65], [4.03, 9.28, 44.98], [1.41, 3.68, 45.08], [0.13, 7.59, 44.63], [2.79, 2.13, 44.5], [1.51, 0.56, 43.83], [4.06, 6.0, 43.87], [2.72, 9.77, 43.3], [0.13, 4.26, 43.3], [1.35, 8.08, 42.78], [3.94, 2.57, 42.78], [2.71, 6.46, 42.13], [0.12, 0.95, 42.13], [3.94, 10.35, 41.47], [1.34, 4.84, 41.47], [0.13, 8.66, 40.95], [2.72, 3.15, 40.95], [4.01, 6.93, 40.36], [1.42, 1.42, 40.36], [0.15, 5.36, 39.79], [2.74, 10.87, 39.79], [1.42, 9.3, 39.2], [4.01, 3.79, 39.2], [2.72, 7.58, 38.62], [0.13, 2.06, 38.62], [1.35, 5.88, 38.1], [3.94, 0.37, 38.1], [2.71, 4.26, 37.45], [0.12, 9.77, 37.45], [3.94, 8.15, 36.79], [1.34, 2.64, 36.79], [0.13, 6.46, 36.27], [2.72, 0.95, 36.27], [4.01, 4.74, 35.68], [1.42, 10.25, 35.68], [0.15, 3.17, 35.11], [2.74, 8.68, 35.11], [1.42, 7.1, 34.52], [4.01, 1.59, 34.52], [2.72, 5.38, 33.94], [0.13, 10.89, 33.94], [1.35, 3.69, 33.42], [3.94, 9.2, 33.42], [2.71, 2.07, 32.76], [0.12, 7.58, 32.76], [3.94, 5.96, 32.11], [1.34, 0.45, 32.11], [0.13, 4.27, 31.59], [2.72, 9.78, 31.59], [4.03, 2.5, 31.01], [1.43, 8.06, 31.0], [0.14, 0.93, 30.38], [2.68, 6.43, 30.5], [1.45, 4.84, 29.85], [3.97, 10.39, 29.81], [2.7, 3.07, 29.28], [0.12, 8.69, 29.26], [1.3, 1.39, 28.62], [4.04, 6.92, 28.95], [2.63, 10.7, 28.01], [0.21, 5.39, 28.05], [3.97, 3.75, 27.55], [1.34, 8.93, 27.34], [0.05, 1.92, 26.75], [2.79, 7.0, 27.14], [3.86, 0.3, 26.28], [0.58, 5.76, 25.87], [2.57, 4.95, 26.29]], "largest_force_eV_per_A": 0.109}, "notes_on_the_results": {"warnings": ["NiSi₃P₄'s bare levels, and so the dipole, are those of its partly filled plane, and may be far from a real surface's. So may the line-up, where the crystals hardly bond.", "Alone, the slab of NiSi₃P₄ has rearranged, moving an atom of Ni by 1.4 Å. Its bare levels are that slab's, and the work is measured against it."]}, "run_times": ["structure search with the learned potential PET-MAD and D3 (176 atoms): 537 s on 16 vCPUs (AMD EPYC).", "r²SCAN+rVV10 potentials and edges of a bulk crystal in our DFT code, 2 runs (4 to 8 atoms): 6 to 7 s each on 16 vCPUs (Intel Xeon).", "HSE06 band edges of a bulk crystal in our DFT code, 2 runs (4 to 8 atoms): 8 to 9 s each on 16 vCPUs (AMD EPYC, Intel Xeon).", "r²SCAN+rVV10 relaxation of a slab in our DFT code, 5 runs (80 to 176 atoms): 58 to 1,260 s each on 16 vCPUs (AMD EPYC, Intel Xeon).", "r²SCAN+rVV10 single point of a slab in our DFT code, 5 runs (80 to 176 atoms): 30 to 382 s each on 16 vCPUs (Intel Xeon)."]}